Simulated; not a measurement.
{"subject": "Diffusion of the Cu interstitial along the coincidence interface of Al-terminated θ-CuAl2(001) with N-terminated WC-type TaN(0001)", "series": ["Interstitials diffusing along the coincidence interface of Al-terminated θ-CuAl2(001) with N-terminated WC-type TaN(0001), in which the moving element changes", "Diffusion of the Cu interstitial along interfaces of CuAl2 (θ phase), in which the liner or cap changes"], "method": "Plane-wave PAW r²SCAN, at a cutoff of 510 eV, with no spin–orbit coupling, zero-point energy, tunnelling or entropy. The periodic cell has 210 sites and one defect, 8.5 Å from its images. Its size is fixed, as are the atoms at its second interface, 13.8 Å away through the CuAl2 and 9.8 Å on the other side. The perfect crystal's cell has 96 sites, and meshes that are about as dense. A learned potential proposed the defect's forms and the hops between them, some of several atoms at once, from 4.5 Å into the CuAl2, where heights are negative, to 1.0 Å beyond the interface. An optimiser of ours then relaxed on r²SCAN's forces the forms that might be lowest, and the forms and saddles of the lowest routes, aiming at 0.03 eV/Å, on 4 k-points and with a Gaussian smearing of 0.25 eV. Those runs had no spin. Hops in which atoms pass from site to site in a ring round the cell, or that take an antisite about half its width from the rest of the defect, were left out. Each relaxed hop was traced from end to end, in steps that move no atom by more than about 1 Å, so a short one may have no points but its ends and its top. No frequencies were calculated. Each energy is a single point on 24 k-points, with a search for lower electronic states, extrapolated from a smearing of 0.15 eV. There the program solves a few k-points and interpolates to the rest, and the search's trials take a coarser mesh. The other methods are such single points on r²SCAN's deciding structures, on 24 k-points, scaled to their own volume of CuAl2: PBEsol (480 eV, lengths × 1.0011) and RPBE (480 eV, lengths × 1.0199). Lengths, charges and moments are r²SCAN's. A route is a chain of hops that carries the defect on without end, at least partly along the named direction, and its migration barrier is its highest point over that defect's lowest form. Forms with Cu on the other element's site, beside an extra atom of that, were sought too, and a barrier counts from one if it's lowest. Hops to them weren't sought systematically, though any that turned up count, and that atom wasn't followed away. The clean interface has the crystal's composition, and a strongly bound defect may mean that a real one doesn't. Each migration barrier counts from the lowest state in its own cell, so where the interface binds the mover it can have a higher one than the crystal and still carry more.", "known_errors": "In random cases without a gap, a second search, twice as hard and on another potential, changed the easiest direction's value by 0.03 eV on average (2% of the mean value), and by over 0.1 eV in 4 of 32, and the other direction's by 0.02 eV on average (1% of the mean value), and by over 0.1 eV in 3 of 32. In tests, mostly of metals' grain boundaries, a new search in a cell of about twice the area changed the easiest direction's value by 0.15 eV on average (8% of the mean value), and by over 0.1 eV in 7 of 12, and the other direction's by 0.13 eV on average (6% of the mean value), and by over 0.1 eV in 3 of 11. One ordered boundary or interface at 0 K isn't a real one, which is more disordered and has many routes.", "lab_check": "This sort missed its lab check, of activation energies along wires' interfaces. Differences between liners or caps were off by 0.39 eV, or 128% of their measured size. Real liners and caps are often amorphous, and ours are crystals.", "clean_interface": {"method": "r²SCAN", "surface_cells_of_wire_and_partner": [3, 15], "angle_between_their_shortest_lattice_vectors_deg": 15.0, "wire_strain_percent": 0, "partner_principal_strains_percent": [0.1, -3.7], "wire_thickness_A": 13.8, "partner_thickness_A": 9.8, "wire_atoms_in_a_full_layer": 18, "wire_atoms_added_at_the_interface": 15, "wires_outer_layers": [{"atoms": 14, "spacing_from_the_partners_first_layer_A": 1.09}], "pairs_across_the_interface": {"Al-N": {"shortest_A": 1.87, "within_2.3_A": {"pairs_per_nm2": 38.9, "mean_A": 1.99}}, "Al-Ta": {"shortest_A": 2.94, "within_3.49_A": {"pairs_per_nm2": 38.9, "mean_A": 3.05}}, "Cu-N": {"shortest_A": 3.08}}, "work_of_parting_one_layer_within_the_wire_J_m2": 2.54, "found_by": "learned potentials' searches over translations and the number of the wire's formula units, with the lowest forms relaxed in r²SCAN. The orientation and termination were chosen, and the interface was kept sharp.", "antisites": "The clean interface already has Cu on or near sites of the crystal's Al (2.6 to 3.2 Å from the plane) and Al on a site of the crystal's Cu (3.6 Å from the plane). Sites here are named by their atoms in the clean cell. So a guest or vacancy in such an atom's place is really on the other sublattice, and its binding includes that antisite's removal, while the other element in its place restores the crystal's order."}, "in_the_perfect_crystal": [{"defect": "the Cu interstitial", "searched": {"PET-MAD": {"starts": 88, "forms": 2, "paths": 54}, "r²SCAN": {"forms": 2, "paths": 1}}, "forms": [{"form": "A", "atoms_between_sites": ["Cu"], "Cu_atom_farthest_off_a_site": {"neighbours_A": {"Al": [2.25, 2.27, 2.27, 2.5, 2.5], "Cu": [2.56, 2.56, 2.56, 2.57]}, "next_atom_beyond_those_A": 3.54, "Voronoi_volume_A3": 11.9, "from_the_nearest_Cu_site_A": 2.59}, "host_atoms_well_off_their_sites": 1, "over_the_lowest_form_eV": {"r²SCAN": 0.0}}, {"form": "B", "atoms_between_sites": ["Al", "Al", "Cu", "Cu"], "Cu_atom_farthest_off_a_site": {"neighbours_A": {"Al": [2.26, 2.27, 2.29, 2.51, 2.58], "Cu": [2.49, 2.5, 2.53, 2.64]}, "next_atom_beyond_those_A": 3.76, "Voronoi_volume_A3": 12.2, "from_the_nearest_Cu_site_A": 2.44}, "host_atoms_well_off_their_sites": 2, "over_the_lowest_form_eV": {"r²SCAN": 1.67}}], "main_hops": [{"hop": 1, "between_forms": ["A", "A"], "atoms_that_move_A": [["Cu", 2.97]], "Cu_at_the_top": {"neighbours_A": {"Al": [2.21, 2.25, 2.32, 2.38, 2.76, 2.88], "Cu": [2.52, 2.74]}, "next_atom_beyond_those_A": 3.27, "Voronoi_volume_A3": 13.2}, "top_over_its_two_ends_eV": {"r²SCAN": [0.74, 0.74]}, "top_over_the_lowest_form_eV": {"r²SCAN": 0.74}}], "lowest_route_in_any_direction": {"hops_in_a_repeat": 2, "repeat_A": 4.8, "highest_hop": 1, "migration_barrier_eV": {"r²SCAN": 0.74, "PBEsol": 0.68, "RPBE": 0.6}}}], "at_the_interface": [{"defect": "the Cu interstitial", "searched": {"PET-MAD": {"starts": 369, "forms": 71, "paths": 1024}, "r²SCAN": {"forms": 12, "paths": 6, "further_tops_looked_at": 2}}, "forms": [{"form": "A", "atoms_between_sites": ["Al", "Cu"], "Cu_atom_farthest_off_a_site": {"height_A": -2.39, "neighbours_A": {"Al": [2.34, 2.37, 2.4, 2.43, 2.58, 2.6, 2.66, 2.75]}, "next_atom_beyond_those_A": 3.0, "Voronoi_volume_A3": 13.4, "from_the_nearest_Cu_site_A": 3.27}, "host_atoms_well_off_their_sites": 1, "over_the_lowest_form_eV": {"r²SCAN": 0.0}}, {"form": "B", "atoms_between_sites": ["Al", "Cu"], "Cu_atom_farthest_off_a_site": {"height_A": -4.63, "neighbours_A": {"Al": [2.32, 2.36, 2.36, 2.47, 2.54, 2.66, 2.7], "Cu": [2.56, 2.58, 2.76]}, "next_atom_beyond_those_A": 3.75, "Voronoi_volume_A3": 12.2, "from_the_nearest_Cu_site_A": 2.56}, "host_atoms_well_off_their_sites": 2, "over_the_lowest_form_eV": {"r²SCAN": 0.39}}, {"form": "C", "atoms_between_sites": ["Al", "Al", "Al", "Cu"], "Cu_atom_farthest_off_a_site": {"height_A": -4.71, "neighbours_A": {"Al": [2.45, 2.5, 2.53, 2.54, 2.57, 2.66, 2.68, 2.7], "Cu": [2.61, 2.65]}, "next_atom_beyond_those_A": 3.79, "Voronoi_volume_A3": 13.4, "from_the_nearest_Cu_site_A": 2.56}, "host_atoms_well_off_their_sites": 4, "over_the_lowest_form_eV": {"r²SCAN": 0.5}}, {"form": "D", "atoms_between_sites": ["Cu"], "Cu_atom_farthest_off_a_site": {"height_A": -4.55, "neighbours_A": {"Al": [2.32, 2.34, 2.35, 2.49, 2.66], "Cu": [2.48, 2.5, 2.66, 2.68, 2.71, 2.89]}, "next_atom_beyond_those_A": 3.72, "Voronoi_volume_A3": 12.0, "from_the_nearest_Cu_site_A": 2.42}, "host_atoms_well_off_their_sites": 1, "over_the_lowest_form_eV": {"r²SCAN": 0.52}}, {"form": "E", "atoms_between_sites": ["Cu"], "Cu_atom_farthest_off_a_site": {"height_A": -4.68, "neighbours_A": {"Al": [2.25, 2.32, 2.33, 2.41, 2.52, 2.53, 2.65], "Cu": [2.63, 2.63]}, "next_atom_beyond_those_A": 3.87, "Voronoi_volume_A3": 11.9, "from_the_nearest_Cu_site_A": 2.69}, "host_atoms_well_off_their_sites": 1, "over_the_lowest_form_eV": {"r²SCAN": 0.57}}, {"form": "F", "antisites": ["Al on Cu", "Cu on Al"], "atoms_between_sites": ["Cu"], "Cu_atom_farthest_off_a_site": {"height_A": -4.59, "neighbours_A": {"Al": [2.33, 2.35, 2.36, 2.47, 2.52, 2.63], "Cu": [2.51, 2.52, 2.65, 2.78, 2.94]}, "next_atom_beyond_those_A": 3.7, "Voronoi_volume_A3": 11.9, "from_the_nearest_Cu_site_A": 2.45}, "host_atoms_well_off_their_sites": 3, "over_the_lowest_form_eV": {"r²SCAN": 0.6}}, {"form": "G", "atoms_between_sites": ["Cu"], "Cu_atom_farthest_off_a_site": {"height_A": -4.23, "neighbours_A": {"Al": [2.25, 2.35, 2.39, 2.55, 2.66, 2.66], "Cu": [2.3, 2.44, 2.67]}, "next_atom_beyond_those_A": 3.61, "Voronoi_volume_A3": 12.0, "from_the_nearest_Cu_site_A": 2.06}, "host_atoms_well_off_their_sites": 1, "over_the_lowest_form_eV": {"r²SCAN": 0.62}}, {"form": "H", "atoms_between_sites": ["Al", "Al", "Al", "Cu"], "Cu_atom_farthest_off_a_site": {"height_A": -4.69, "neighbours_A": {"Al": [2.37, 2.39, 2.4, 2.51, 2.61, 2.67], "Cu": [2.52, 2.53, 2.62, 2.86]}, "next_atom_beyond_those_A": 3.57, "Voronoi_volume_A3": 12.6, "from_the_nearest_Cu_site_A": 2.46}, "host_atoms_well_off_their_sites": 2, "over_the_lowest_form_eV": {"r²SCAN": 0.72}}, {"form": "I", "atoms_between_sites": ["Al", "Cu"], "Cu_atom_farthest_off_a_site": {"height_A": -4.47, "neighbours_A": {"Al": [2.3, 2.3, 2.33, 2.73], "Cu": [2.38, 2.53, 2.63, 2.83]}, "next_atom_beyond_those_A": 3.09, "Voronoi_volume_A3": 13.6, "from_the_nearest_Cu_site_A": 2.27}, "host_atoms_well_off_their_sites": 1, "over_the_lowest_form_eV": {"r²SCAN": 1.08}}, {"form": "J", "atoms_between_sites": ["Cu"], "Cu_atom_farthest_off_a_site": {"height_A": -3.49, "neighbours_A": {"Cu": [2.27, 2.28, 2.31], "Al": [2.32, 2.35]}, "next_atom_beyond_those_A": 2.65, "Voronoi_volume_A3": 12.5, "from_the_nearest_Cu_site_A": 1.69}, "host_atoms_well_off_their_sites": 1, "over_the_lowest_form_eV": {"r²SCAN": 1.19}}], "main_hops": [{"hop": 1, "between_forms": ["G", "H"], "atoms_that_move_A": [["Cu", 2.21], ["Al", 0.99]], "Cu_at_the_top": {"height_A": -4.55, "neighbours_A": {"Cu": [2.34, 2.42, 2.9], "Al": [2.35, 2.42, 2.46, 2.65]}, "next_atom_beyond_those_A": 3.06, "Voronoi_volume_A3": 14.1}, "top_over_its_two_ends_eV": {"r²SCAN": [0.6, 0.5]}, "top_over_the_lowest_form_eV": {"r²SCAN": 1.22}}, {"hop": 2, "between_forms": ["A", "H"], "atoms_that_move_A": [["Cu", 3.18], ["Al", 1.09], ["Al", 0.95], ["Al", 0.88], ["Al", 0.84]], "Cu_at_the_top": {"height_A": -3.81, "neighbours_A": {"Al": [2.3, 2.31, 2.33, 2.38, 2.41], "Cu": [2.38, 2.46]}, "next_atom_beyond_those_A": 3.19, "Voronoi_volume_A3": 12.5}, "top_over_its_two_ends_eV": {"r²SCAN": [1.24, 0.52]}, "top_over_the_lowest_form_eV": {"r²SCAN": 1.24}}, {"hop": 3, "between_forms": ["G", "I"], "atoms_that_move_A": [["Cu", 2.08]], "Cu_at_the_top": {"height_A": -4.51, "neighbours_A": {"Al": [2.23, 2.29, 2.47, 2.66, 2.66], "Cu": [2.35, 2.5, 2.62]}, "next_atom_beyond_those_A": 3.12, "Voronoi_volume_A3": 12.8}, "top_over_its_two_ends_eV": {"r²SCAN": [0.63, 0.17]}, "top_over_the_lowest_form_eV": {"r²SCAN": 1.25}}, {"hop": 4, "between_forms": ["I", "J"], "atoms_that_move_A": [["Cu", 1.13]], "Cu_at_the_top": {"height_A": -3.86, "neighbours_A": {"Cu": [2.26, 2.36, 2.38], "Al": [2.3, 2.32, 2.45]}, "next_atom_beyond_those_A": 2.91, "Voronoi_volume_A3": 13.1}, "top_over_its_two_ends_eV": {"r²SCAN": [0.18, 0.07]}, "top_over_the_lowest_form_eV": {"r²SCAN": 1.26}}], "lowest_route_along_[010]": {"hops_in_a_repeat": 6, "repeat_A": {"[010]": 6.0, "[-100]": 6.0}, "highest_hop": 4, "migration_barrier_eV": {"r²SCAN": 1.26, "PBEsol": 1.19, "RPBE": 1.08}}, "lowest_route_along_[-100]": {"hops_in_a_repeat": 6, "repeat_A": {"[010]": 6.0, "[-100]": 6.0}, "highest_hop": 4, "migration_barrier_eV": {"r²SCAN": 1.26, "PBEsol": 1.19, "RPBE": 1.08}}}], "result": {"in the perfect crystal": {"migration_barrier_eV": {"r²SCAN": 0.74, "PBEsol": 0.68, "RPBE": 0.6}}, "along [010]": {"migration_barrier_eV": {"r²SCAN": 1.26, "PBEsol": 1.19, "RPBE": 1.08}}, "along [-100]": {"migration_barrier_eV": {"r²SCAN": 1.26, "PBEsol": 1.19, "RPBE": 1.08}}, "segregation_energy_eV_negative_if_bound": {"r²SCAN": -1.28, "PBEsol": -1.28, "RPBE": -1.14}, "easiest_top_over_the_lowest_state_in_the_perfect_crystal_eV": {"r²SCAN": -0.02, "PBEsol": -0.09, "RPBE": -0.06}, "easiest_direction_less_the_perfect_crystal_eV": {"r²SCAN": 0.52, "PBEsol": 0.51, "RPBE": 0.48}, "agreement": "The methods agree on the sign. In r²SCAN, PBEsol and RPBE the migration barrier is higher along the interface. They span 0.04 eV, or 8% of the largest.", "with_the_segregation_energy_counted": {"about": "That difference plus the segregation energy is the change in the activation energy of the flux that this defect carries, while it's dilute and in equilibrium with the perfect crystal. A strongly bound one soon fills its sites, and then gains less. Another defect may carry more.", "easiest_direction_less_the_perfect_crystal_eV": {"r²SCAN": -0.76, "PBEsol": -0.77, "RPBE": -0.66}, "agreement": "The methods agree on the sign. In r²SCAN, PBEsol and RPBE that flux has a lower activation energy along the interface. They span 0.11 eV, or 14% of the largest."}, "log10_rates": {"about": "The common logarithm of (kT/h) exp(−E/kT), per second, with that migration barrier as E. The prefactor is assumed, and entropies and correlation are left out, so it may be off by a few powers of ten. It's for a defect that is already there.", "at_100_C": {"easiest direction": {"r²SCAN": -4.1, "PBEsol": -3.2, "RPBE": -1.7, "spread": 2.4}, "perfect crystal": {"r²SCAN": 2.9, "PBEsol": 3.7, "RPBE": 4.8, "spread": 1.9}}, "at_400_C": {"easiest direction": {"r²SCAN": 3.7, "PBEsol": 4.2, "RPBE": 5.1, "spread": 1.4}, "perfect crystal": {"r²SCAN": 7.6, "PBEsol": 8.1, "RPBE": 8.7, "spread": 1.1}}}}, "structures": {"of": "the Cu interstitial, at the interface, relaxed in r²SCAN", "cell_A": [[6.0007, 6.0007, 0.0], [-12.0015, 6.0007, 0.0], [1.5852, -1.3009, 23.6396]], "interface_at_z_A": 11.82, "symbols": "Al Al Al Al Al Al Al Al Al Al Al Al Ta Ta Ta Ta Ta Ta Ta Ta Ta Ta Ta Ta Ta Ta Ta N N N N N N N N N N N N N N N Cu Cu Cu Cu Cu Cu Al Al Al Al Al Al Al Al Al Al Al Al Al Al Al Al Al Al Al Al Al Al Al Al Al Al Al Al Al Al Al Al Al Al Al Al Al Al Al Al Al Al Al Al Al Al Al Al N N N N N N N N N N N N N N N Ta Ta Ta Ta Ta Ta Ta Ta Ta Ta Ta Ta Ta Ta Ta N N N N N N N N N N N N N N N Ta Ta Ta Ta Ta Ta Ta Ta Ta Ta Ta Ta Ta Ta Ta N N N N N N N N N N N N N N N Al Al Al Al Al Al Al Al Al Al Cu Cu Cu Cu Cu Cu Cu Cu Cu Cu Cu Cu Cu Cu Cu Cu Cu Cu Cu Cu Cu Cu Cu Cu Cu Cu Cu Cu Cu Cu", "lowest_form_A": [[-5.24, 8.85, 21.99], [-6.49, 4.3, 21.97], [0.87, 7.96, 22.42], [-8.79, 6.51, 22.09], [2.43, 3.26, 22.12], [0.14, -0.3, 22.0], [-7.89, 7.92, 0.05], [3.18, 6.41, 22.01], [-6.1, 5.56, 0.12], [0.24, 5.35, 22.81], [-0.71, 2.57, 22.01], [-2.41, 8.03, 22.04], [0.44, 1.29, 19.58], [-4.74, 10.48, 19.59], [-2.38, 2.1, 19.61], [4.44, 5.27, 19.61], [-6.81, 8.51, 19.63], [-5.17, 2.9, 19.63], [1.62, 6.07, 19.62], [2.41, 3.3, 19.55], [-8.79, 6.5, 19.52], [-8.01, 3.7, 19.61], [-1.15, 6.88, 19.66], [-0.36, 4.11, 19.62], [-3.97, 7.67, 19.57], [-3.17, 4.88, 19.68], [-6.0, 5.74, 19.59], [-1.16, 0.89, 21.03], [5.71, 4.12, 21.02], [-3.94, 1.64, 20.99], [2.83, 4.85, 21.01], [3.54, 2.09, 20.93], [-0.75, 8.52, 21.18], [0.04, 5.7, 20.96], [0.85, 2.9, 20.97], [1.65, 0.09, 20.95], [-3.58, 9.21, 20.99], [-2.76, 6.54, 20.97], [-1.92, 3.66, 20.97], [-5.59, 7.36, 20.91], [-4.88, 4.52, 20.93], [-7.64, 5.35, 20.95], [-4.39, 6.07, 22.14], [-5.01, 10.53, 0.31], [-2.65, 1.96, 0.21], [1.98, 3.51, 0.37], [-4.35, 3.86, 0.34], [-2.26, 4.6, 22.76], [-7.2, 6.75, 2.3], [-3.28, 8.94, 1.64], [-3.91, 6.06, 1.68], [-5.98, 9.92, 2.42], [-1.1, 0.73, 1.83], [-8.94, 8.77, 2.42], [-10.39, 6.83, 1.06], [0.16, 4.24, 2.14], [-1.3, 6.95, 2.01], [-3.1, 2.75, 2.31], [2.28, 5.91, 1.41], [-6.0, 3.8, 2.19], [-4.15, 9.8, 4.37], [-6.12, 5.68, 4.47], [-1.2, 8.69, 4.45], [-9.27, 6.72, 4.25], [1.76, 3.85, 4.58], [5.89, 5.8, 4.47], [-7.28, 8.65, 4.51], [2.88, 6.8, 4.38], [-4.27, 3.84, 4.4], [-0.13, 5.75, 4.49], [-1.2, 2.76, 4.36], [-3.11, 6.84, 4.36], [-7.2, 6.84, 6.76], [-3.12, 8.77, 6.76], [-4.22, 5.72, 6.66], [-6.09, 9.75, 6.69], [-1.34, 0.9, 6.81], [2.87, 2.67, 6.84], [-10.18, 5.76, 6.69], [-0.23, 3.84, 6.73], [-1.23, 6.81, 6.79], [-3.15, 2.83, 6.55], [1.76, 5.71, 6.76], [-6.19, 3.82, 6.74], [-5.2, 10.72, 8.97], [-6.16, 5.78, 9.08], [-5.16, 8.89, 11.16], [6.0, 5.72, 11.38], [0.7, 1.8, 8.35], [3.89, 4.74, 8.3], [-8.85, 6.81, 9.05], [4.02, 3.66, 11.21], [0.95, 7.77, 8.26], [-0.82, 2.54, 11.28], [3.18, 6.54, 11.26], [-3.38, 6.57, 9.09], [-1.18, 0.91, 12.4], [-6.37, 10.08, 12.31], [2.02, 7.62, 12.38], [2.87, 4.87, 12.34], [-8.35, 8.07, 12.35], [-0.74, 8.46, 12.34], [0.06, 5.66, 12.38], [0.84, 2.86, 12.34], [-10.36, 6.09, 12.31], [-3.56, 9.29, 12.34], [-2.74, 6.47, 12.34], [-1.9, 3.7, 12.4], [-5.56, 7.31, 12.3], [-4.82, 4.53, 12.41], [-7.59, 5.28, 12.31], [0.43, 1.29, 13.82], [-4.76, 10.48, 13.79], [-2.39, 2.1, 13.78], [4.43, 5.29, 13.82], [-6.76, 8.49, 13.8], [-5.15, 2.88, 13.78], [1.64, 6.08, 13.82], [2.44, 3.28, 13.81], [-8.77, 6.48, 13.8], [-1.97, 9.68, 13.79], [-1.16, 6.88, 13.82], [-0.36, 4.08, 13.83], [-3.96, 7.69, 13.79], [-3.16, 4.87, 13.78], [-5.98, 5.7, 13.81], [-1.18, 0.9, 15.25], [5.63, 4.09, 15.24], [-3.97, 1.69, 15.24], [2.84, 4.89, 15.25], [3.64, 2.09, 15.23], [-0.76, 8.49, 15.24], [0.03, 5.7, 15.26], [0.83, 2.89, 15.25], [1.63, 0.08, 15.23], [-3.57, 9.29, 15.23], [-2.77, 6.48, 15.24], [-1.97, 3.69, 15.25], [-5.57, 7.3, 15.24], [-4.77, 4.49, 15.23], [-7.58, 5.28, 15.23], [0.43, 1.29, 16.7], [-4.77, 10.48, 16.69], [-2.37, 2.09, 16.71], [4.43, 5.29, 16.71], [-6.77, 8.49, 16.7], [-5.17, 2.89, 16.71], [1.63, 6.09, 16.71], [2.43, 3.29, 16.69], [-8.77, 6.48, 16.68], [-7.96, 3.68, 16.7], [-1.17, 6.89, 16.72], [-0.37, 4.09, 16.72], [-3.96, 7.68, 16.7], [-3.17, 4.89, 16.72], [-5.97, 5.69, 16.7], [-1.18, 0.89, 18.13], [5.63, 4.09, 18.13], [-3.98, 1.7, 18.15], [2.84, 4.9, 18.13], [3.63, 2.1, 18.1], [-0.77, 8.5, 18.15], [0.03, 5.7, 18.15], [0.82, 2.89, 18.11], [1.62, 0.09, 18.1], [-3.57, 9.29, 18.12], [-2.76, 6.48, 18.15], [-1.98, 3.7, 18.15], [-5.59, 7.3, 18.11], [-4.78, 4.5, 18.15], [-7.58, 5.29, 18.11], [-2.24, 7.99, 11.19], [-7.17, 6.9, 11.25], [-9.16, 4.87, 11.16], [-6.3, 4.09, 11.33], [-1.51, 5.2, 11.25], [0.52, 7.22, 11.24], [-4.38, 6.02, 11.36], [1.25, 4.46, 11.26], [-2.36, 2.5, 8.99], [2.06, 1.71, 11.29], [-8.53, 5.19, 0.7], [-5.41, 8.0, 0.73], [4.32, 4.41, 0.7], [-0.27, 2.58, 0.22], [-1.96, 4.68, 0.65], [0.58, 7.7, 0.59], [-5.1, 7.71, 3.15], [-8.13, 4.63, 3.1], [0.79, 1.9, 3.12], [3.9, 4.86, 3.24], [0.83, 7.62, 3.1], [-2.14, 4.87, 3.09], [-8.2, 4.8, 5.51], [-5.15, 7.78, 5.52], [3.86, 4.79, 5.73], [0.77, 1.78, 5.72], [-2.2, 4.81, 5.49], [0.82, 7.76, 5.62], [-5.1, 7.8, 7.92], [-8.23, 4.79, 7.93], [1.8, 5.8, 9.29], [-0.93, 6.61, 9.32], [-6.82, 3.22, 9.19], [-4.39, 4.07, 8.68], [2.38, 3.2, 9.34], [-2.15, 4.79, 7.98], [-6.98, 8.6, 9.2], [-0.22, 4.02, 9.29], [-3.37, 9.06, 9.3], [4.99, 6.52, 9.43]], "top_of_the_easiest_route_A": [[-5.24, 8.85, 21.99], [-6.49, 4.3, 21.97], [0.87, 7.96, 22.42], [-8.79, 6.51, 22.09], [2.43, 3.26, 22.12], [0.14, -0.3, 22.0], [-7.89, 7.92, 0.05], [3.18, 6.41, 22.01], [-6.1, 5.56, 0.12], [0.24, 5.35, 22.81], [-0.71, 2.57, 22.01], [-2.41, 8.03, 22.04], [0.44, 1.29, 19.58], [-4.74, 10.48, 19.59], [-2.38, 2.1, 19.61], [4.44, 5.27, 19.61], [-6.81, 8.51, 19.63], [-5.17, 2.9, 19.63], [1.62, 6.07, 19.62], [2.41, 3.3, 19.55], [-8.79, 6.5, 19.52], [-8.01, 3.7, 19.61], [-1.15, 6.88, 19.66], [-0.36, 4.11, 19.62], [-3.97, 7.67, 19.57], [-3.17, 4.88, 19.68], [-6.0, 5.74, 19.59], [-1.16, 0.89, 21.03], [5.71, 4.12, 21.02], [-3.94, 1.64, 20.99], [2.83, 4.85, 21.01], [3.54, 2.09, 20.93], [-0.75, 8.52, 21.18], [0.04, 5.7, 20.96], [0.85, 2.9, 20.97], [1.65, 0.09, 20.95], [-3.58, 9.21, 20.99], [-2.76, 6.54, 20.97], [-1.92, 3.66, 20.97], [-5.59, 7.36, 20.91], [-4.88, 4.52, 20.93], [-7.64, 5.35, 20.95], [-4.39, 6.07, 22.14], [-5.01, 10.53, 0.31], [-2.65, 1.96, 0.21], [1.98, 3.51, 0.37], [-4.35, 3.86, 0.34], [-2.26, 4.6, 22.76], [-7.2, 6.76, 2.28], [-3.28, 8.94, 1.66], [-3.93, 6.06, 1.69], [-5.99, 9.9, 2.41], [-1.08, 0.73, 1.77], [-8.92, 8.77, 2.42], [-10.36, 6.82, 1.02], [0.14, 4.28, 2.11], [-1.31, 6.95, 2.02], [-3.14, 2.78, 2.29], [2.28, 5.93, 1.4], [-6.03, 3.81, 2.18], [-4.18, 9.82, 4.37], [-6.14, 5.72, 4.47], [-1.23, 8.7, 4.43], [-9.27, 6.75, 4.23], [1.75, 3.92, 4.59], [5.91, 5.82, 4.37], [-7.3, 8.68, 4.54], [2.88, 6.81, 4.26], [-4.31, 3.87, 4.39], [-0.14, 5.75, 4.49], [-1.2, 2.75, 4.24], [-3.13, 6.84, 4.35], [-7.21, 6.85, 6.76], [-3.14, 8.78, 6.71], [-4.27, 5.74, 6.65], [-6.2, 9.81, 6.79], [-1.14, 0.82, 6.79], [2.89, 2.71, 6.86], [-10.22, 5.86, 6.7], [-0.46, 3.61, 6.68], [-1.29, 6.77, 6.77], [-3.16, 2.8, 6.52], [2.13, 6.06, 6.75], [-6.25, 3.87, 6.72], [-4.93, 10.62, 8.96], [-6.18, 5.8, 9.08], [-5.14, 8.89, 11.18], [6.0, 5.74, 11.19], [0.54, 1.61, 8.9], [4.22, 5.1, 8.9], [-8.83, 6.78, 9.06], [4.04, 3.68, 11.29], [0.81, 7.82, 8.18], [-0.82, 2.55, 11.32], [3.18, 6.53, 11.33], [-3.39, 6.48, 9.09], [-1.17, 0.89, 12.31], [-6.35, 10.1, 12.31], [2.02, 7.63, 12.42], [2.85, 4.86, 12.36], [-8.35, 8.07, 12.36], [-0.73, 8.46, 12.34], [0.06, 5.66, 12.39], [0.85, 2.88, 12.36], [-10.37, 6.08, 12.32], [-3.56, 9.28, 12.34], [-2.74, 6.47, 12.36], [-1.91, 3.7, 12.43], [-5.55, 7.31, 12.31], [-4.82, 4.53, 12.42], [-7.58, 5.28, 12.32], [0.43, 1.28, 13.81], [-4.76, 10.49, 13.78], [-2.39, 2.1, 13.79], [4.44, 5.29, 13.81], [-6.76, 8.49, 13.8], [-5.15, 2.88, 13.79], [1.64, 6.07, 13.83], [2.44, 3.28, 13.82], [-8.77, 6.48, 13.8], [-1.97, 9.68, 13.8], [-1.16, 6.88, 13.83], [-0.35, 4.08, 13.84], [-3.96, 7.69, 13.8], [-3.16, 4.87, 13.8], [-5.98, 5.69, 13.82], [-1.18, 0.89, 15.24], [5.64, 4.09, 15.23], [-3.97, 1.69, 15.25], [2.84, 4.89, 15.25], [3.64, 2.09, 15.23], [-0.76, 8.49, 15.25], [0.03, 5.69, 15.27], [0.83, 2.88, 15.25], [1.63, 0.08, 15.23], [-3.57, 9.29, 15.23], [-2.77, 6.48, 15.25], [-1.97, 3.69, 15.25], [-5.56, 7.3, 15.24], [-4.77, 4.49, 15.24], [-7.58, 5.28, 15.24], [0.43, 1.29, 16.69], [-4.77, 10.48, 16.69], [-2.37, 2.09, 16.71], [4.44, 5.29, 16.7], [-6.76, 8.49, 16.7], [-5.17, 2.89, 16.71], [1.63, 6.09, 16.72], [2.43, 3.29, 16.69], [-8.77, 6.48, 16.68], [-7.96, 3.68, 16.7], [-1.17, 6.89, 16.73], [-0.37, 4.09, 16.72], [-3.96, 7.68, 16.7], [-3.17, 4.89, 16.72], [-5.97, 5.69, 16.7], [-1.17, 0.89, 18.13], [5.63, 4.09, 18.13], [-3.98, 1.7, 18.15], [2.84, 4.9, 18.13], [3.63, 2.1, 18.1], [-0.77, 8.5, 18.15], [0.03, 5.7, 18.15], [0.82, 2.89, 18.11], [1.62, 0.09, 18.1], [-3.57, 9.29, 18.12], [-2.76, 6.48, 18.15], [-1.98, 3.7, 18.15], [-5.59, 7.31, 18.11], [-4.78, 4.5, 18.15], [-7.58, 5.29, 18.11], [-2.22, 7.97, 11.2], [-7.17, 6.9, 11.26], [-9.15, 4.86, 11.17], [-6.3, 4.09, 11.35], [-1.52, 5.2, 11.3], [0.53, 7.22, 11.26], [-4.38, 6.02, 11.38], [1.26, 4.45, 11.18], [-2.44, 2.15, 8.98], [2.03, 1.7, 11.31], [-8.52, 5.16, 0.69], [-5.4, 8.0, 0.72], [4.32, 4.41, 0.68], [-0.26, 2.59, 0.22], [-1.98, 4.7, 0.64], [0.56, 7.71, 0.58], [-5.11, 7.72, 3.16], [-8.15, 4.65, 3.1], [0.8, 1.95, 3.02], [3.9, 4.87, 3.18], [0.8, 7.65, 3.1], [-2.16, 4.88, 3.08], [-8.24, 4.83, 5.5], [-5.17, 7.82, 5.53], [3.89, 4.82, 5.63], [0.8, 1.8, 5.57], [-2.23, 4.81, 5.46], [0.78, 7.79, 5.6], [-5.08, 7.82, 7.94], [-8.29, 4.78, 7.92], [1.92, 6.08, 9.36], [-0.92, 6.54, 9.31], [-6.82, 3.27, 9.21], [-4.46, 4.07, 8.63], [1.34, 4.25, 7.96], [-2.25, 4.72, 7.93], [-6.91, 8.63, 9.22], [-0.52, 3.89, 9.38], [-3.25, 8.92, 9.27], [2.63, 3.12, 9.42]]}, "run_times": ["search for forms and paths on the learned potential PET-MAD (211 atoms): 10,884 s on 16 vCPUs (Intel Xeon).", "r²SCAN relaxations of forms, paths and saddles in the DFT code, 17 runs (211 atoms): 207 to 5,547 s each on 16 vCPUs (AMD EPYC, AMD EPYC 9755, Intel Xeon).", "search for forms and paths on the learned potential PET-MAD, 8 runs (97 to 211 atoms): 3 to 1,369 s each on 8 vCPUs (AMD EPYC, Intel Xeon).", "r²SCAN single point, with a search for lower electronic states, in the DFT code, 15 runs (210 to 211 atoms): 57 to 70 s each on one H100.", "PBEsol stresses of the perfect crystal, for its lattice, in the DFT code (6 atoms): 51 s on 16 vCPUs (AMD EPYC).", "PBEsol single point, with a search for lower electronic states, in the DFT code, 3 runs (211 atoms): 34 to 39 s each on one H100.", "RPBE stresses of the perfect crystal, for its lattice, in the DFT code (6 atoms): 49 s on 16 vCPUs (AMD EPYC).", "RPBE single point, with a search for lower electronic states, in the DFT code, 3 runs (211 atoms): 31 to 36 s each on one H100.", "PBEsol single point, with a search for lower electronic states, in the DFT code (210 atoms): 1,022 s on 16 vCPUs (Intel Xeon).", "RPBE single point, with a search for lower electronic states, in the DFT code (210 atoms): 638 s on 16 vCPUs (AMD EPYC).", "r²SCAN relaxations of forms, paths and saddles in the DFT code, 3 runs (97 atoms): 303 to 723 s each on 8 vCPUs (Intel Xeon).", "r²SCAN single point, with a search for lower electronic states, in the DFT code, 4 runs (96 to 97 atoms): 340 to 665 s each on 8 vCPUs (AMD EPYC).", "PBEsol single point, with a search for lower electronic states, in the DFT code, 3 runs (96 to 97 atoms): 206 to 269 s each on 8 vCPUs (AMD EPYC, Intel Xeon).", "RPBE single point, with a search for lower electronic states, in the DFT code, 3 runs (96 to 97 atoms): 230 to 299 s each on 8 vCPUs (AMD EPYC)."]}